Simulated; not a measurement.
{"property": "local vibrational modes of a defect", "host": "monoclinic HfO₂", "formula": "HfO2", "defect": "Si on a site of Hf", "symbol": "Si_Hf", "charge": "+1", "space_group_of_the_host": "P2_1/c", "series": ["Local modes of an atom on a site of Hf in monoclinic HfO₂", "Local modes of Si_Hf in monoclinic HfO₂, by charge", "Local modes of Si_Hf(+1) across hosts"], "method": "Every value is calculated by DFT, and not measured, in the plane-wave PAW program VASP 6.6.1, and is in the meta-GGA r²SCAN unless it's under another method's name. The cell has 96 sites, on the lattice of r²SCAN in our DFT code, with one mean-value k-point, a cutoff of 500 eV and the PAW files Hf_sv_GW, O_GW_new and Si. Its charge has a uniform background, and its forces no correction for that. Each run began with a rough one in PBEsol, from neutral atoms, whose mismatch in charge can set off a BRMIX warning there. The form and spin that it starts from were the lowest at this charge in HSE06, in a search of many sites, shapes and spins in our DFT code, on an earlier build, in which this charge is stable for some Fermi levels. That leaves out states whose carrier spreads into the host's bands. Such a search misses a lower form in about 4% of cases. r²SCAN relaxed that start, and moved the light atom (Si#1) by ±0.02 Å along three axes. The other force constants began as the perfect supercell's in r²SCAN, with guessed springs for new bonds. Those that a local mode needs were then calculated, by further moves along it, until at least 95% of it lay along calculated moves. That analysis is by our own code. To compare methods, the screened hybrid HSE06 and the GGAs PBEsol and RPBE were each set to relax the defect in that cell, and to move one light atom there along its stiffest axis. All keep that one lattice. Each method's own would change its values. There is no dispersion term, spin–orbit coupling, temperature or zero-point expansion of the lattice.", "lab_check": "For modes of heavier atoms, r²SCAN passed a check against 45 measured lines in semiconductors, with none in an oxide. It found no mode for one. Its harmonic values of the rest were 2.0% off on average and 9% at worst, and its changes between defects in one host were 8% off, with the right sign in 269 of the 270 that were over 3%. HSE06 was about 2% off, and PBEsol and RPBE 3 to 4% too low. Over both H and heavier atoms, 45 isotope shifts were 4.6% off. Most of the measured lines were read in abstracts, reviews and tables, and no mode in a gap of the host's bands was among them.", "known_error": "In 95 defects in oxides, nitrides and other crystals with wide gaps, a cell of about twice this size changed local modes by 0.5% on average and 2.6% at most, but for one that relaxed otherwise. A 2×2×2 k-mesh changed those of about 120 defects by 0.2% on average and 3% at most. Harder PAW files at 950 eV changed 115 defects' modes by 0.5% on average and 7% at most. Moving every atom changed three defects' by at most 0.2%. A mode near a band's edge can count as local in one cell and not in another, and one can be missed if it's weakly localised, above all in a gap, or if it lies mostly on a displaced neighbour. Under 1,000 cm⁻¹ HSE06's values, which come from its forces, are now and then rough. ", "definitions": "A local mode here lies outside the perfect crystal's phonon bands (over 1% above their top, or in a gap and 2.5% clear of them), and has at least 30% of its kinetic energy on the light atoms and their neighbours. The defect's other atoms may have modes of their own, which are given apart, and only where they were calculated and lie over 2% above the bands. The point group is that of the atoms within about 3 Å of the defect, to 0.05 Å. Modes that it makes degenerate are given as one, at their mean, since the cell's shape and its k-points can split them, and can lower the point group too. Wavenumbers are harmonic unless they're called anharmonic, and are for each element's commonest isotope. Whether a mode shows in infrared absorption or Raman scattering isn't calculated. A light atom's force constants and own wavenumbers are with every other atom held, along its three principal axes, and aren't lines of a spectrum. Its quartiles are those of the wavenumbers among which its kinetic energy along that axis is shared once all atoms move. Inside the host's bands these are rough, since they rest mostly on the perfect crystal's force constants, and are no sharp lines. A small v is a vacancy.", "notes": ["PBEsol has no values, as by our test it relaxed to another structure, or put the unpaired electrons elsewhere.", "RPBE has no values, as by our test it relaxed to another structure, or put the unpaired electrons elsewhere."], "structure_in_r²SCAN": {"shape": "One Si lies 0.32 Å from a 7-fold site of Hf, with 5 O at 1.71 to 1.89 Å. Of the host's other atoms, these have drawn apart: O–Hf from 2.24 to 2.97 Å.", "point_group": "C1", "atoms_Å": {"Si#1": "0.000 0.000 0.000", "O#2": "0.760 -1.268 -0.863", "O#3": "1.348 1.122 0.107", "O#4": "0.506 -0.505 1.617", "O#5": "-0.868 0.946 -1.253", "O#6": "-1.558 -0.894 0.588", "O#7": "-1.595 -1.109 -2.040"}, "largest_force_left_eV/Å": 0.009}, "electrons_in_r²SCAN": {"net_spin_μB": 1, "moments_in_the_atoms'_spheres_μB": {"O#5": 0.3, "O#7": 0.47}, "least_gap_within_one_spin_at_the_k_point_eV": 0.74, "energies_of_other_net_spins_above_it_unrelaxed_eV": {"3 μB": 4.77}}, "top_of_the_host's_phonon_bands_in_r²SCAN": "820 cm⁻¹, from the force constants of a perfect cell of 144 sites. Those lack the long-range field of the longest longitudinal optical waves, which may lie higher, or in a gap. Without that field a gap among the optical bands can also close, and a mode in it then isn't listed.", "local_modes": "In r²SCAN none was found about Si#1, whose motion is shared among the host's own modes, or only weakly localised.", "light_atoms_in_r²SCAN": [{"atom": "Si#1", "neighbours_Å": {"O#2": 1.712, "O#3": 1.757, "O#4": 1.768, "O#5": 1.794, "O#6": 1.89}, "principal_axes": [{"axis": "0.38 0.25 0.89", "force_constant_eV/Å²": 26.9, "own_wavenumber_cm⁻¹": 512, "quartiles_cm⁻¹": [390, 480, 620]}, {"axis": "-0.39 0.92 -0.09", "force_constant_eV/Å²": 22.9, "own_wavenumber_cm⁻¹": 472, "quartiles_cm⁻¹": [260, 420, 580]}, {"axis": "0.84 0.31 -0.44", "force_constant_eV/Å²": 19.7, "own_wavenumber_cm⁻¹": 438, "quartiles_cm⁻¹": [330, 410, 490]}]}], "own_wavenumber_of_Si#1_along_its_stiffest_axis": {"by_method_cm⁻¹": {"r²SCAN": 512, "HSE06": 537}, "methods'_range_as_%_of_their_mean": 4.8}, "bonds_by_method_Å": {"mean from Si#1 to O#2, O#3 and O#4": {"r²SCAN": 1.746, "HSE06": 1.736}}, "host_crystal": {"primitive_cell_Å": ["5.1136 0.0000 -0.0068", "0.0000 5.1816 0.0000", "-0.8647 0.0000 5.2237"], "supercell_matrices": {"96 sites": [[0, 0, -2], [2, 0, 1], [-1, -2, 0]]}}, "run_times": ["r²SCAN relaxation, force constants and local modes, in VASP, in the small cell (96 atoms): 1,915 s on 32 vCPUs (Intel Xeon).", "HSE06 relaxation and displacements, in VASP, in the small cell (96 atoms): 10,514 s on 32 vCPUs (AMD EPYC).", "PBEsol relaxation and displacements, in VASP, in the small cell (96 atoms): 2,985 s on 32 vCPUs (AMD EPYC).", "RPBE relaxation and displacements, in VASP, in the small cell (96 atoms): 2,139 s on 32 vCPUs (AMD EPYC).", "r²SCAN single point at another spin, in VASP, in the small cell (96 atoms): 429 s on 32 vCPUs (AMD EPYC)."]}